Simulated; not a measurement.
{"formula": "ZrPtZn2", "space_group": "Cmcm", "property": "plasma frequency and Fermi velocity", "method": {"name": "r²SCAN", "program": "The DFT code and BoltzTraP2 26.3.1", "known_error": "In our tests on 28 metals, its plasma frequencies missed the measured ones by 13% in the median and were mostly too high, most of all in the magnets Fe and FeSn, at 1.7 and 2.6 times the measured."}, "notes": ["BoltzTraP2 interpolated the bands from 684 irreducible k-points. The sums over the Fermi surface are at 300 K, without spin–orbit coupling. The plasma frequency is Drude's, unscreened. All electrons are taken to have one mean free path λ, which isn't calculated. Correlations that make electrons heavier are left out."], "structure": {"cell": {"a": 4.293, "b": 9.375, "c": 6.576}, "sites": [["Zr", "4c", 0, 0.0853, 0.25], ["Pt", "4c", 0, 0.7908, 0.25], ["Zn", "8f", 0, 0.3753, 0.0569]], "relaxed_in": "r²SCAN", "starting_structure": "a guess, made by putting other elements into a known structure and scaling its cell"}, "values": {"plasma_frequency_eV": 4.0, "rms_fermi_velocity_1e5_m_per_s": 4.2, "resistivity_times_mean_free_path_1e-16_ohm_m2": 14.2, "lowest_plasma_frequency_eV": 3.73, "highest_plasma_frequency_eV": 4.23, "resistivity_times_mean_free_path_along_best_axis_1e-16_ohm_m2": 12.4, "resistivity_times_mean_free_path_along_worst_axis_1e-16_ohm_m2": 15.4}, "ground_state": {"method": "r²SCAN", "program": "dft", "energy_above_hull_meV_per_atom": 64, "magnetic_order": "none"}, "notes_on_the_results": {"notes": ["The plasma frequency is 4.23 eV along b, 4.02 along a and 3.73 along c, with a root mean square of 4.00. On their own k-mesh, these sums have 0.57 states per eV and atom at the Fermi level.", "The resistivity times λ is 12.4 × 10⁻¹⁶ Ω m² along b, 15.3 along a and 15.4 along c, with a harmonic mean of 14.2."]}, "run_times": {"this_property": ["r²SCAN single point with band energies (8 atoms, 400 k-points, bands at 108 k-points): 28 s on 4 vCPUs (Intel Xeon).", "r²SCAN single point with band energies, 4 runs (8 atoms, 400 k-points): from 11 s (bands at 684 k-points) to 27 s (bands at 320 k-points) on 16 vCPUs, summing to 62 s.", "BoltzTraP2, band interpolation and Boltzmann transport, 3 runs (8 atoms, 6 bands): from 4 s (108 irreducible k-points) to 8 s (684 irreducible k-points) on 4 vCPUs (AMD EPYC), summing to 17 s.", "Together these used 20 vCPU-minutes."]}}